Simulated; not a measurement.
{"formula": "CsEu(BH4)3", "space_group": "P2_12_12", "property": "magnetic ground state among collinear orders", "method": {"name": "r²SCAN", "program": "dft", "known_error": "On compounds whose moments are Eu's in our tests, it told rightly whether a magnet has a net moment or is an antiferromagnet in 40 of 65, gave a net moment to 25 of the 51 antiferromagnets, and gave moments to all 6 that have no magnetic order. Its competing phases and elements may have used any of our builds. Put on one zero, their energies agreed within 0.13 meV per atom in nine of ten, but about one magnetic run in fifty ended in another state."}, "notes": ["The moments are spins alone, and a site's is that within a sphere whose radius is about 0.4 of its atom's shortest bond.", "r²SCAN can make the volume of a compound of divalent Eu 5% too small.", "r²SCAN puts europium's filled 4f states too high, so the real gap may be much wider than r²SCAN's."], "caution": "Some of these results are doubtful; see the notes after them.", "values": {"magnetic_order": "ferromagnetic", "kind_of_order_is_decided_in_this_method": false, "net_moment_μB_per_formula_unit": 7.0, "magnetisation_T": 0.43, "site_moments_μB": {"Eu": 6.75}, "list_of_orders": [{"order": "parallel spins", "energy_meV_per_magnetic_atom": 0}, {"order": "spins opposed in none of the Eu–Eu pairs at 5.64 Å and all at 6.03 Å", "energy_meV_per_magnetic_atom": 0.2}, {"order": "spins opposed in half of the Eu–Eu pairs at 5.64 Å and none at 6.03 Å", "energy_meV_per_magnetic_atom": 1.1}, {"order": "spins opposed in half of the Eu–Eu pairs at 5.64 Å and half at 6.03 Å", "energy_meV_per_magnetic_atom": 1.1}, {"order": "spins opposed in all of the Eu–Eu pairs at 5.64 Å and none at 6.03 Å", "energy_meV_per_magnetic_atom": 2.1}]}, "structure": {"cell": {"a": 7.811, "b": 8.139, "c": 6.028}, "sites": [["Cs", "2a", 0, 0, 0.0475], ["Eu", "2b", 0, 0.5, 0.4831], ["B", "2b", 0, 0.5, 0.9838], ["B", "4c", 0.19, 0.8121, 0.5653], ["H", "4c", 0.0741, 0.602, 0.0982], ["H", "4c", 0.1062, 0.4292, 0.8691], ["H", "4c", 0.0625, 0.7682, 0.6642], ["H", "4c", 0.1839, 0.2777, 0.323], ["H", "4c", 0.2019, 0.745, 0.3845], ["H", "4c", 0.1799, 0.9608, 0.5391]], "relaxed_in": "r²SCAN", "starting_structure": "a guess, made by putting other elements into another crystal's structure, and relaxing or resizing it with learned potentials"}, "ground_state": {"method": "r²SCAN", "program": "dft", "energy_above_hull_meV_per_atom": 0}, "notes_on_the_results": {"notes": ["By their coarse meshes of k-points, the list's energies can be several meV off.", "The magnetic order is undecided, since the lowest states are too close to rank with confidence. One of them has opposed spins and no net moment, and the values are for another.", "This is the lowest state found from seven collinear starts. The list's distances and energies, per Eu, are from rougher runs with fewer k-points, on the structure relaxed from parallel spins. With the full k-points, and relaxed only where that promised a gain, the best other state lies 0.2 meV per Eu higher. The gap depends on the order: in r²SCAN and on the same k-points, another state, with opposed spins and no net moment, has a gap that is 0.17 eV wider. The list leaves out further states, from +1.2 up."]}}